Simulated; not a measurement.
{"series": "Wet etching by OH⁻, with 3 further water molecules: Si–NH₂, with NH₂ or NHSiH₃ on the centre", "what_changes": "the number of NHSiH₃ groups on the centre", "about": "These values are gathered from the members' own records, and the series may have further members that aren't given here. A pair of members is compared in the methods that have both. The methods disagree on it if two put it in opposite orders, each by more than any stated margin, and it's otherwise too close to tell if one is within that margin. Signs are counted likewise. A percentage is null where the mean size is within the margin. Agreement between methods doesn't show that they're right.", "quantities": [{"quantity": "the free-energy barrier at 25 °C, in kJ/mol, as the largest rise from the separate reactants, their complex or an intermediate", "methods_and_checks": ["Each cluster is a free molecule, whose name gives the bond that breaks after a dash, or as atoms 1 and 2 of its SMILES, and one step's rate isn't a film's etch rate. The functionals' values are def2-TZVPD single points by PySCF 2.15.1, in SMD water unless another continuum is named, on B3LYP-D4's structures, which a learned potential proposed, and with B3LYP-D4's vibrations. Any CCSD(T) is Psi4 1.11's DLPNO, with MP2's correction to the basis limit and ωB97M-V's solvation. The separate reactants are the cluster alone, and the etchant with its waters, each at 1 mol/L but for water, which is pure. Every method's barrier is along the path whose top is the lowest found by ωB97M-V, though it may start from a minimum beside that path, and every method's highest free energy is on that same path, which needn't be the lowest by the other methods. These calculations missed their check against measurements. ωB97M-V's barriers are 13 kJ/mol (17%) off on average for molecules in water, and order 49 of 53 clearly different pairs rightly, but its differences are about as far off as the measured ones are large. Against films' etch rates it's 27 kJ/mol (30%) off for Si, Ge and their compounds, and 44 (54%) too low for metals' oxides. It orders only 24 of 35 clear pairs of films rightly, and wrongly makes nitride faster than silica in dilute HF, and Ge slower than Si in H₂O₂.", "Water's own path also runs in such a bath, so a barrier above water's doesn't mean that this etchant slows the step."], "members": [{"member": "Si(NH₂)₃–NH₂", "note": "Associative.", "ωB97M-V": 70.4, "PBE0-D3(BJ)": 73.6, "r²SCAN-D4": 66.9, "LC-ωPBE-D3(BJ)": 77.3, "CCSD(T)": 74.5, "ωB97M-V in C-PCM": 72.8}, {"member": "Si(NHSiH₃)(NH₂)₂–NH₂", "note": "Associative.", "ωB97M-V": 61.1, "PBE0-D3(BJ)": 64.5, "r²SCAN-D4": 58.4, "LC-ωPBE-D3(BJ)": 66.5, "CCSD(T)": 66.7, "ωB97M-V in C-PCM": 63.7}, {"member": "Si(NHSiH₃)₂(NH₂)–NH₂", "note": "Associative.", "ωB97M-V": 59.1, "PBE0-D3(BJ)": 62.4, "r²SCAN-D4": 56.6, "LC-ωPBE-D3(BJ)": 64.1, "CCSD(T)": 65.9, "ωB97M-V in C-PCM": 61.6}, {"member": "Si(NHSiH₃)₃–NH₂", "note": "Associative.", "ωB97M-V": 53.7, "PBE0-D3(BJ)": 57.7, "r²SCAN-D4": 50.5, "LC-ωPBE-D3(BJ)": 60.0, "CCSD(T)": 59.6, "ωB97M-V in C-PCM": 57.9}], "agreement": {"margin": 4.0, "all methods": {"on_each_member's_sign": {"agree": 4, "disagree": 0}, "on_each_pair's_order": {"agree": 4, "disagree": 0, "too_close_to_tell": 2}}, "PBE0-D3(BJ) against ωB97M-V": {"on_each_member's_sign": {"agree": 4, "disagree": 0}, "on_each_pair's_order": {"agree": 5, "disagree": 0, "too_close_to_tell": 1}, "mean_difference": 3.47, "mean_absolute_difference_as_percent_of_the_mean_size": 5.7, "mean_absolute_difference_in_changes_between_members_as_percent_of_their_mean_size": 4.8}, "r²SCAN-D4 against ωB97M-V": {"on_each_member's_sign": {"agree": 4, "disagree": 0}, "on_each_pair's_order": {"agree": 5, "disagree": 0, "too_close_to_tell": 1}, "mean_difference": -2.98, "mean_absolute_difference_as_percent_of_the_mean_size": 4.9, "mean_absolute_difference_in_changes_between_members_as_percent_of_their_mean_size": 6.7}, "LC-ωPBE-D3(BJ) against ωB97M-V": {"on_each_member's_sign": {"agree": 4, "disagree": 0}, "on_each_pair's_order": {"agree": 5, "disagree": 0, "too_close_to_tell": 1}, "mean_difference": 5.9, "mean_absolute_difference_as_percent_of_the_mean_size": 9.7, "mean_absolute_difference_in_changes_between_members_as_percent_of_their_mean_size": 12.7}, "CCSD(T) against ωB97M-V": {"on_each_member's_sign": {"agree": 4, "disagree": 0}, "on_each_pair's_order": {"agree": 5, "disagree": 0, "too_close_to_tell": 1}, "mean_difference": 5.6, "mean_absolute_difference_as_percent_of_the_mean_size": 9.2, "mean_absolute_difference_in_changes_between_members_as_percent_of_their_mean_size": 16.1}, "ωB97M-V in C-PCM against ωB97M-V": {"on_each_member's_sign": {"agree": 4, "disagree": 0}, "on_each_pair's_order": {"agree": 4, "disagree": 0, "too_close_to_tell": 2}, "mean_difference": 2.92, "mean_absolute_difference_as_percent_of_the_mean_size": 4.8, "mean_absolute_difference_in_changes_between_members_as_percent_of_their_mean_size": 10.6}}}, {"quantity": "the path's highest free energy above the separate reactants at 25 °C, in kJ/mol", "methods_and_checks": ["Each cluster is a free molecule, whose name gives the bond that breaks after a dash, or as atoms 1 and 2 of its SMILES, and one step's rate isn't a film's etch rate. The functionals' values are def2-TZVPD single points by PySCF 2.15.1, in SMD water unless another continuum is named, on B3LYP-D4's structures, which a learned potential proposed, and with B3LYP-D4's vibrations. Any CCSD(T) is Psi4 1.11's DLPNO, with MP2's correction to the basis limit and ωB97M-V's solvation. The separate reactants are the cluster alone, and the etchant with its waters, each at 1 mol/L but for water, which is pure. Every method's barrier is along the path whose top is the lowest found by ωB97M-V, though it may start from a minimum beside that path, and every method's highest free energy is on that same path, which needn't be the lowest by the other methods. These calculations missed their check against measurements. ωB97M-V's barriers are 13 kJ/mol (17%) off on average for molecules in water, and order 49 of 53 clearly different pairs rightly, but its differences are about as far off as the measured ones are large. Against films' etch rates it's 27 kJ/mol (30%) off for Si, Ge and their compounds, and 44 (54%) too low for metals' oxides. It orders only 24 of 35 clear pairs of films rightly, and wrongly makes nitride faster than silica in dilute HF, and Ge slower than Si in H₂O₂.", "Water's own path also runs in such a bath, so a barrier above water's doesn't mean that this etchant slows the step."], "members": [{"member": "Si(NH₂)₃–NH₂", "ωB97M-V": 70.4, "PBE0-D3(BJ)": 73.6, "r²SCAN-D4": 66.9, "LC-ωPBE-D3(BJ)": 77.3, "CCSD(T)": 74.5, "ωB97M-V in C-PCM": 72.8}, {"member": "Si(NHSiH₃)(NH₂)₂–NH₂", "ωB97M-V": 61.1, "PBE0-D3(BJ)": 64.5, "r²SCAN-D4": 58.4, "LC-ωPBE-D3(BJ)": 66.5, "CCSD(T)": 66.7, "ωB97M-V in C-PCM": 63.7}, {"member": "Si(NHSiH₃)₂(NH₂)–NH₂", "ωB97M-V": 59.1, "PBE0-D3(BJ)": 62.4, "r²SCAN-D4": 56.6, "LC-ωPBE-D3(BJ)": 64.1, "CCSD(T)": 65.9, "ωB97M-V in C-PCM": 61.6}, {"member": "Si(NHSiH₃)₃–NH₂", "ωB97M-V": 53.7, "PBE0-D3(BJ)": 57.7, "r²SCAN-D4": 50.5, "LC-ωPBE-D3(BJ)": 60.0, "CCSD(T)": 59.6, "ωB97M-V in C-PCM": 57.9}], "agreement": {"margin": 4.0, "all methods": {"on_each_member's_sign": {"agree": 4, "disagree": 0}, "on_each_pair's_order": {"agree": 4, "disagree": 0, "too_close_to_tell": 2}}, "PBE0-D3(BJ) against ωB97M-V": {"on_each_member's_sign": {"agree": 4, "disagree": 0}, "on_each_pair's_order": {"agree": 5, "disagree": 0, "too_close_to_tell": 1}, "mean_difference": 3.47, "mean_absolute_difference_as_percent_of_the_mean_size": 5.7, "mean_absolute_difference_in_changes_between_members_as_percent_of_their_mean_size": 4.8}, "r²SCAN-D4 against ωB97M-V": {"on_each_member's_sign": {"agree": 4, "disagree": 0}, "on_each_pair's_order": {"agree": 5, "disagree": 0, "too_close_to_tell": 1}, "mean_difference": -2.98, "mean_absolute_difference_as_percent_of_the_mean_size": 4.9, "mean_absolute_difference_in_changes_between_members_as_percent_of_their_mean_size": 6.7}, "LC-ωPBE-D3(BJ) against ωB97M-V": {"on_each_member's_sign": {"agree": 4, "disagree": 0}, "on_each_pair's_order": {"agree": 5, "disagree": 0, "too_close_to_tell": 1}, "mean_difference": 5.9, "mean_absolute_difference_as_percent_of_the_mean_size": 9.7, "mean_absolute_difference_in_changes_between_members_as_percent_of_their_mean_size": 12.7}, "CCSD(T) against ωB97M-V": {"on_each_member's_sign": {"agree": 4, "disagree": 0}, "on_each_pair's_order": {"agree": 5, "disagree": 0, "too_close_to_tell": 1}, "mean_difference": 5.6, "mean_absolute_difference_as_percent_of_the_mean_size": 9.2, "mean_absolute_difference_in_changes_between_members_as_percent_of_their_mean_size": 16.1}, "ωB97M-V in C-PCM against ωB97M-V": {"on_each_member's_sign": {"agree": 4, "disagree": 0}, "on_each_pair's_order": {"agree": 4, "disagree": 0, "too_close_to_tell": 2}, "mean_difference": 2.92, "mean_absolute_difference_as_percent_of_the_mean_size": 4.8, "mean_absolute_difference_in_changes_between_members_as_percent_of_their_mean_size": 10.6}}}]}